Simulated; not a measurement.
{"material": "amorphous Ge₁₃Si₁₂Se₇₅", "family": "chalcogenide glasses", "design": {"Ge": 13, "As": 0, "Sb": 0, "Si": 12, "Ga": 0, "chalcogens": {"Se": 100}}, "nominal_atomic_percent": {"Ge": 13, "Si": 12, "Se": 75.0}, "method": "One small cell of this glass, which a learned potential quenched from the melt. r²SCAN-D3 in the DFT code relaxed the atoms without spin, in a cell whose volume the potential had set, and HSE06 was run on the result. A gap lies between a cell's highest filled and lowest empty levels at Γ. The gap without tail states leaves about four orbitals per hundred atoms out of each band. The formation energy is from the elements' crystals, with no correction. The quench is many orders of magnitude faster than any real melt's, and the glass has no hydrogen or pores, so a deposited film may be denser or lighter. This composition may crystallise or unmix when it is really melted. In tests r²SCAN-D3 lowered the potential's resting cells by 20 to 75 meV/atom, so the potential's structures are approximate.", "check_against_measurements": "None of these values has been checked against measurements.", "atoms_in_the_cell": {"Ge": 10, "Se": 60, "Si": 10}, "shows_crystalline_order": false, "formation_energy_ev_per_atom": -0.187, "r2scan_gap_ev": 0.733, "r2scan_gap_without_tail_states_ev": 1.607, "hse06_gap_ev": 1.258, "hse06_gap_without_tail_states_ev": 2.224, "relaxation": {"converged": true, "steps": 48, "energy_change_ev": -2.547, "largest_force_left_ev_per_angstrom": 0.039}, "structure_from_the_learned_potential": {"cubic_cell_side_angstrom": 13.873, "positions_angstrom": {"Ge": [[2.117, 4.99, 9.785], [3.486, 5.914, 6.441], [1.5, 13.856, 4.73], [6.627, 4.735, 2.327], [9.953, 7.701, 9.021], [7.017, 13.488, 12.78], [2.563, 12.649, 8.082], [3.814, 8.175, 10.296], [6.603, 6.658, 10.12], [13.515, 13.442, 10.365]], "Se": [[9.967, 5.715, 3.041], [12.028, 8.888, 9.319], [3.527, 13.496, 12.438], [6.118, 10.245, 2.927], [8.141, 0.512, 9.561], [3.906, 3.955, 4.888], [9.688, 9.018, 3.362], [1.885, 5.225, 2.816], [13.833, 4.015, 9.414], [0.292, 6.969, 2.661], [7.45, 13.328, 1.241], [1.488, 0.581, 9.206], [5.302, 1.185, 12.308], [13.777, 0.533, 1.462], [8.568, 7.748, 10.951], [7.465, 8.285, 0.434], [2.354, 9.319, 4.801], [12.535, 1.755, 6.079], [0.862, 2.21, 5.366], [7.012, 2.74, 3.603], [2.956, 10.166, 11.338], [7.288, 5.084, 6.542], [4.799, 12.408, 8.971], [2.015, 0.038, 2.386], [4.934, 4.395, 0.681], [13.579, 12.363, 5.144], [3.589, 4.166, 8.198], [11.968, 12.745, 8.693], [8.724, 4.958, 1.203], [8.975, 8.307, 6.927], [6.963, 11.409, 6.374], [11.35, 3.842, 3.388], [6.452, 11.276, 12.077], [8.905, 10.979, 9.519], [8.355, 12.594, 4.879], [11.546, 11.249, 12.08], [5.062, 7.014, 11.911], [0.006, 11.549, 11.757], [1.69, 7.316, 9.705], [2.81, 4.095, 11.906], [3.674, 8.137, 1.196], [6.129, 6.64, 3.671], [0.981, 5.895, 6.155], [10.301, 11.829, 6.008], [12.896, 5.024, 11.311], [1.751, 5.724, 13.214], [5.414, 8.05, 8.524], [10.634, 4.748, 10.858], [9.009, 0.431, 11.73], [6.653, 4.23, 10.195], [12.537, 1.182, 11.853], [6.02, 1.838, 7.132], [9.125, 11.689, 0.954], [0.522, 1.457, 13.258], [1.303, 10.606, 8.112], [10.519, 5.422, 8.605], [11.539, 3.856, 5.725], [12.837, 8.939, 5.582], [9.262, 2.362, 8.612], [3.43, 13.204, 5.91]], "Si": [[5.807, 8.18, 2.005], [6.01, 3.451, 5.526], [0.672, 10.421, 5.906], [0.714, 7.704, 4.808], [11.167, 10.939, 9.843], [8.888, 10.545, 7.289], [3.256, 5.891, 1.098], [4.461, 11.842, 11.142], [7.291, 3.458, 8.136], [8.187, 9.833, 2.001]]}}, "structure_relaxed_by_dft": {"cubic_cell_side_angstrom": 13.873, "positions_angstrom": {"Ge": [[2.224, 4.858, 10.123], [3.389, 5.716, 6.621], [0.793, 0.412, 5.074], [6.793, 4.786, 2.458], [10.258, 7.455, 8.962], [7.066, 13.658, 12.434], [2.376, 12.784, 8.181], [4.042, 8.047, 10.59], [6.787, 6.575, 10.234], [13.44, 13.171, 10.708]], "Se": [[10.385, 5.685, 1.294], [12.118, 8.901, 9.183], [3.688, 13.294, 12.544], [5.771, 10.422, 2.806], [8.417, 0.488, 9.203], [3.837, 3.788, 4.946], [9.508, 9.537, 3.518], [2.083, 5.485, 3.147], [0.146, 3.74, 10.318], [0.354, 7.088, 2.737], [7.191, 13.824, 0.931], [1.395, 0.445, 9.718], [5.179, 1.129, 11.938], [1.502, 0.385, 1.221], [8.839, 7.617, 10.83], [7.847, 8.598, 0.702], [2.422, 9.393, 4.861], [11.609, 2.546, 5.337], [13.527, 1.939, 6.524], [7.35, 2.944, 3.847], [3.127, 10.088, 11.441], [7.018, 5.154, 6.718], [4.662, 12.424, 8.864], [1.133, 1.756, 3.138], [4.914, 4.101, 1.189], [13.573, 12.251, 4.561], [3.089, 3.84, 8.244], [11.885, 12.789, 8.939], [8.31, 4.805, 0.619], [9.225, 7.809, 6.808], [6.634, 10.414, 6.37], [11.907, 3.991, 1.834], [6.693, 11.398, 11.732], [8.871, 10.926, 9.087], [7.688, 12.348, 5.439], [11.249, 10.989, 12.086], [5.562, 7.124, 12.168], [13.592, 11.003, 11.771], [1.874, 7.204, 10.216], [3.467, 4.112, 11.981], [3.927, 7.972, 0.998], [6.418, 6.801, 3.699], [0.888, 6.079, 6.343], [9.777, 11.259, 5.233], [12.702, 4.978, 11.853], [1.925, 4.947, 13.568], [5.46, 7.812, 8.669], [10.751, 4.378, 10.756], [9.059, 0.637, 11.493], [6.724, 4.176, 10.266], [12.501, 0.738, 12.385], [6.008, 1.828, 7.208], [8.93, 12.35, 1.48], [0.6, 1.633, 13.339], [1.093, 10.804, 8.009], [11.063, 5.272, 8.603], [12.309, 4.446, 4.106], [12.844, 9.082, 5.523], [9.375, 2.404, 8.281], [2.905, 13.858, 6.132]], "Si": [[5.944, 8.27, 2.011], [5.93, 3.452, 5.584], [0.68, 10.573, 5.764], [0.76, 7.778, 4.887], [11.077, 10.842, 9.795], [8.74, 9.951, 7.085], [3.358, 5.744, 1.277], [4.549, 11.802, 11.044], [7.317, 3.439, 8.174], [7.923, 10.403, 2.097]]}}, "run_times": ["a learned potential's quench at 0.5 K/ps in LAMMPS, 4 melts to a run, 4 runs (400 atoms): 4,455 to 8,179 s each on 4 vCPUs (AMD EPYC).", "a learned potential's quench of 6 small cells in LAMMPS (80 atoms): 312 s on 4 vCPUs (AMD EPYC).", "r²SCAN-D3 relaxation, 6 runs (80 atoms): 177 to 1,102 s each on 16 vCPUs (Intel Xeon).", "r²SCAN-D3 single point, 6 runs (80 atoms): 18 to 29 s each on 16 vCPUs (Intel Xeon).", "HSE06 single point, 6 runs (80 atoms): 51 to 81 s each on 16 vCPUs (AMD EPYC, Intel Xeon)."]}